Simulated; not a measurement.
{"material": "amorphous Si₈₃Sc₉Ti₈ oxynitride with 9% N", "family": "silicate, aluminate and oxynitride glasses", "design": {"Al": 0, "Mg": 0, "Sr": 0, "La": 0, "Y": 0, "Sc": 9, "Ta": 0, "Ti": 8, "nitrogen": 9}, "nominal_atomic_percent": {"Si": 28.91, "Sc": 3.13, "Ti": 2.79, "O": 59.3, "N": 5.87}, "method": "One small cell of this glass, which a learned potential quenched from the melt. r²SCAN in the DFT code relaxed the atoms without spin, in a cell whose volume the potential had set, and HSE06 was run on the result. A gap lies between a cell's highest filled and lowest empty levels at Γ, so tail and defect states count. The formation energy is from the elements' crystals and O₂ and N₂ molecules, with no correction. The quench is many orders of magnitude faster than any real melt's, and the glass has no hydrogen or pores, so a deposited film may be denser or lighter. This composition may crystallise, unmix or lose nitrogen when it is really melted.", "check_against_measurements": "None of these values has been checked against measurements.", "atoms_in_the_cell": {"N": 4, "O": 47, "Sc": 2, "Si": 23, "Ti": 2}, "shows_crystalline_order": false, "formation_energy_ev_per_atom": -2.779, "r2scan_gap_ev": 1.655, "hse06_gap_ev": 2.747, "relaxation": {"converged": true, "steps": 7, "energy_change_ev": -0.152, "largest_force_left_ev_per_angstrom": 0.054}, "structure_from_the_learned_potential": {"cubic_cell_side_angstrom": 10.423, "positions_angstrom": {"N": [[7.341, 2.004, 7.584], [0.89, 2.532, 3.6], [5.236, 8.844, 1.087], [0.135, 4.361, 5.784]], "O": [[3.665, 0.427, 0.75], [7.237, 7.766, 2.531], [1.208, 0.339, 2.052], [6.103, 0.869, 9.985], [7.078, 5.161, 2.787], [7.132, 2.512, 3.144], [6.86, 9.789, 7.195], [2.658, 8.646, 5.223], [1.131, 5.234, 3.279], [1.1, 4.983, 8.411], [9.38, 0.276, 6.867], [2.458, 8.285, 10.086], [1.847, 0.976, 5.667], [6.411, 4.584, 7.815], [0.509, 2.323, 8.801], [2.885, 8.983, 2.586], [9.004, 6.12, 8.249], [3.348, 6.611, 3.664], [3.262, 1.122, 3.377], [5.086, 2.777, 6.447], [10.168, 7.994, 9.679], [4.989, 9.16, 9.077], [3.306, 4.02, 2.435], [2.976, 3.273, 5.078], [10.285, 2.128, 0.969], [8.266, 6.35, 0.448], [2.787, 3.06, 7.76], [9.193, 0.831, 3.014], [5.669, 7.426, 7.211], [5.073, 8.593, 3.873], [5.733, 6.264, 0.872], [7.508, 0.821, 5.109], [4.691, 3.812, 0.076], [8.705, 0.971, 9.642], [6.728, 10.357, 2.773], [4.045, 5.173, 6.622], [2.986, 5.931, 1.119], [2.132, 3.62, 10.373], [1.396, 9.173, 7.729], [3.077, 7.362, 7.41], [7.484, 8.104, 9.106], [4.483, 6.243, 9.163], [7.382, 3.228, 10.069], [0.716, 0.022, 9.717], [0.671, 7.155, 6.28], [7.193, 3.933, 5.333], [9.2, 4.081, 3.491]], "Sc": [[6.208, 4.771, 9.768], [0.766, 0.739, 7.215]], "Si": [[6.586, 3.365, 6.778], [5.024, 10.181, 0.034], [2.629, 5.486, 2.778], [7.622, 3.95, 3.746], [0.146, 1.507, 2.465], [1.942, 8.069, 6.565], [3.704, 3.585, 6.487], [2.812, 0.142, 2.147], [7.654, 1.019, 3.518], [0.266, 4.077, 4.137], [7.806, 0.603, 6.689], [7.135, 6.376, 1.698], [4.39, 6.462, 7.544], [6.061, 8.902, 2.588], [2.275, 1.936, 4.433], [7.316, 1.817, 9.341], [1.658, 3.556, 8.831], [8.765, 7.144, 9.47], [3.37, 4.238, 0.794], [6.279, 8.632, 8.133], [10.214, 1.359, 9.993], [1.1, 8.87, 9.403], [3.488, 8.225, 3.887]], "Ti": [[10.415, 5.595, 7.057], [4.131, 7.446, 0.182]]}}, "structure_relaxed_by_dft": {"cubic_cell_side_angstrom": 10.423, "positions_angstrom": {"N": [[7.328, 2.018, 7.582], [0.892, 2.544, 3.59], [5.229, 8.853, 1.095], [0.069, 4.321, 5.803]], "O": [[3.676, 0.447, 0.744], [7.235, 7.789, 2.54], [1.206, 0.358, 2.034], [6.115, 0.88, 9.999], [7.063, 5.18, 2.813], [7.121, 2.531, 3.147], [6.924, 9.791, 7.214], [2.653, 8.612, 5.225], [1.141, 5.246, 3.332], [1.13, 4.961, 8.411], [9.406, 0.349, 6.843], [2.438, 8.288, 10.09], [1.84, 1.003, 5.657], [6.388, 4.591, 7.819], [0.526, 2.301, 8.788], [2.887, 9.015, 2.602], [8.957, 6.035, 8.288], [3.356, 6.62, 3.607], [3.253, 1.138, 3.373], [5.095, 2.797, 6.411], [10.15, 7.961, 9.657], [5.008, 9.189, 9.067], [3.3, 4.017, 2.405], [2.957, 3.293, 5.092], [10.271, 2.124, 0.95], [8.185, 6.318, 0.451], [2.799, 3.024, 7.759], [9.182, 0.873, 3.01], [5.677, 7.446, 7.183], [5.071, 8.586, 3.88], [5.67, 6.293, 0.955], [7.514, 0.83, 5.107], [4.721, 3.854, 0.044], [8.701, 0.967, 9.621], [6.715, 10.373, 2.771], [4.015, 5.175, 6.674], [2.954, 5.913, 1.094], [2.162, 3.57, 10.374], [1.376, 9.138, 7.711], [3.095, 7.368, 7.432], [7.463, 8.066, 9.112], [4.544, 6.3, 9.177], [7.397, 3.231, 10.067], [0.699, 10.422, 9.692], [0.702, 7.074, 6.282], [7.231, 3.94, 5.344], [9.2, 4.086, 3.467]], "Sc": [[6.29, 4.794, 9.773], [0.792, 0.724, 7.216]], "Si": [[6.585, 3.386, 6.777], [5.04, 10.182, 0.029], [2.617, 5.474, 2.754], [7.621, 3.958, 3.75], [0.138, 1.522, 2.452], [1.945, 8.02, 6.568], [3.706, 3.585, 6.499], [2.809, 0.161, 2.139], [7.645, 1.045, 3.516], [0.247, 4.077, 4.148], [7.824, 0.629, 6.682], [7.097, 6.395, 1.736], [4.414, 6.476, 7.55], [6.056, 8.914, 2.602], [2.278, 1.958, 4.427], [7.321, 1.829, 9.332], [1.679, 3.532, 8.832], [8.742, 7.093, 9.465], [3.397, 4.226, 0.774], [6.297, 8.636, 8.124], [10.214, 1.35, 9.973], [1.084, 8.838, 9.394], [3.485, 8.226, 3.883]], "Ti": [[10.408, 5.547, 7.07], [4.15, 7.405, 0.226]]}}, "run_times": ["a learned potential's quench at 7 K/ps in LAMMPS, 4 melts to a run, 4 runs (399 to 402 atoms): 4,690 to 5,491 s each on 4 vCPUs (AMD EPYC).", "a learned potential's quench of 6 small cells in LAMMPS (80 atoms): 291 s on 4 vCPUs (AMD EPYC).", "r²SCAN relaxation, 6 runs (78 to 80 atoms): 24 to 93 s each on 16 vCPUs (AMD EPYC, Intel Xeon).", "r²SCAN single point, 6 runs (78 to 80 atoms): 6 to 18 s each on 16 vCPUs (AMD EPYC, Intel Xeon).", "HSE06 single point, 6 runs (78 to 80 atoms): 13 to 29 s each on 16 vCPUs (AMD EPYC, Intel Xeon)."]}